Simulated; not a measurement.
{"material": "amorphous Si₇₉Sc₂₁ oxynitride with 19% N", "family": "silicate, aluminate and oxynitride glasses", "design": {"Al": 0, "Mg": 0, "Sr": 0, "La": 0, "Y": 0, "Sc": 21, "Ta": 0, "Ti": 0, "nitrogen": 19}, "nominal_atomic_percent": {"Si": 28.93, "Sc": 7.69, "O": 51.34, "N": 12.04}, "method": "One small cell of this glass, which a learned potential quenched from the melt. r²SCAN in the DFT code relaxed the atoms without spin, in a cell whose volume the potential had set, and HSE06 was run on the result. A gap lies between a cell's highest filled and lowest empty levels at Γ, so tail and defect states count. The formation energy is from the elements' crystals and O₂ and N₂ molecules, with no correction. The quench is many orders of magnitude faster than any real melt's, and the glass has no hydrogen or pores, so a deposited film may be denser or lighter. This composition may crystallise, unmix or lose nitrogen when it is really melted.", "check_against_measurements": "None of these values has been checked against measurements.", "atoms_in_the_cell": {"N": 10, "O": 42, "Sc": 6, "Si": 24}, "shows_crystalline_order": false, "formation_energy_ev_per_atom": -2.609, "r2scan_gap_ev": 3.925, "hse06_gap_ev": 5.061, "relaxation": {"converged": true, "steps": 11, "energy_change_ev": -0.16, "largest_force_left_ev_per_angstrom": 0.046}, "structure_from_the_learned_potential": {"cubic_cell_side_angstrom": 10.328, "positions_angstrom": {"N": [[5.839, 1.45, 3.522], [8.588, 4.874, 10.085], [3.975, 2.472, 8.276], [7.27, 7.536, 3.147], [8.245, 7.407, 0.89], [7.349, 10.158, 1.706], [10.04, 2.332, 5.873], [1.98, 6.307, 4.052], [1.365, 2.816, 0.765], [2.661, 8.67, 5.211]], "O": [[7.077, 5.127, 4.502], [3.592, 7.994, 10.129], [8.34, 2.991, 8.012], [4.07, 3.343, 0.491], [5.425, 3.13, 5.341], [9.689, 5.565, 6.538], [2.361, 0.697, 6.727], [8.427, 0.743, 4.116], [5.518, 6.851, 1.122], [4.235, 4.644, 3.316], [4.762, 9.533, 1.471], [2.434, 5.159, 1.462], [9.768, 3.956, 2.302], [4.245, 5.047, 7.224], [7.31, 5.279, 7.616], [6.037, 9.155, 9.669], [3.554, 7.589, 2.621], [3.902, 10.183, 8.629], [2.156, 3.615, 6.52], [1.695, 9.203, 2.746], [0.444, 0.323, 0.684], [7.201, 4.911, 1.851], [0.227, 1.743, 8.672], [0.405, 10.15, 5.311], [3.371, 1.619, 4.393], [7.836, 7.296, 5.902], [9.072, 2.402, 0.378], [8.719, 0.578, 6.928], [7.585, 2.626, 2.24], [8.712, 7.157, 8.498], [2.465, 4.556, 9.149], [0.381, 6.785, 10.047], [9.592, 9.24, 2.607], [5.677, 1.33, 0.018], [4.564, 7.807, 7.744], [0.608, 1.422, 2.993], [1.321, 8.812, 7.637], [4.952, 0.757, 6.293], [1.69, 3.714, 3.533], [5.412, 6.725, 5.246], [1.996, 6.284, 7.102], [6.216, 3.677, 9.349]], "Sc": [[1.069, 5.249, 5.724], [5.869, 4.805, 6.173], [1.792, 7.273, 8.812], [3.659, 7.069, 6.179], [1.674, 2.08, 5.177], [5.995, 3.695, 3.294]], "Si": [[0.192, 1.795, 10.296], [8.496, 3.757, 1.256], [7.329, 1.111, 2.928], [2.359, 7.997, 3.686], [4.897, 1.619, 4.867], [9.121, 6.565, 9.999], [0.74, 2.989, 2.369], [5.01, 2.645, 9.691], [3.173, 3.954, 7.759], [4.349, 7.975, 1.308], [1.659, 9.538, 6.252], [6.003, 10.197, 0.633], [0.526, 10.202, 2.262], [6.931, 6.782, 4.624], [2.712, 5.084, 3.09], [8.474, 6.41, 7.104], [4.602, 8.778, 8.981], [9.38, 0.799, 5.426], [8.183, 8.668, 2.096], [7.005, 6.536, 1.717], [9.46, 1.993, 7.457], [3.829, 0.957, 7.463], [7.666, 4.175, 8.847], [2.566, 3.968, 0.358]]}}, "structure_relaxed_by_dft": {"cubic_cell_side_angstrom": 10.328, "positions_angstrom": {"N": [[5.895, 1.458, 3.551], [8.597, 4.884, 10.087], [4.019, 2.466, 8.238], [7.278, 7.554, 3.155], [8.261, 7.404, 0.895], [7.395, 10.165, 1.666], [10.054, 2.404, 5.862], [2.008, 6.282, 4.073], [1.362, 2.821, 0.744], [2.613, 8.642, 5.229]], "O": [[7.07, 5.167, 4.532], [3.55, 8.044, 10.25], [8.323, 2.984, 8.01], [4.084, 3.291, 0.477], [5.488, 3.107, 5.377], [9.627, 5.576, 6.521], [2.37, 0.701, 6.72], [8.465, 0.768, 4.08], [5.528, 6.855, 1.165], [4.259, 4.631, 3.346], [4.836, 9.54, 1.536], [2.48, 5.127, 1.452], [9.778, 3.96, 2.313], [4.203, 5.045, 7.169], [7.29, 5.296, 7.636], [5.973, 9.096, 9.657], [3.621, 7.601, 2.711], [3.876, 10.21, 8.668], [2.158, 3.583, 6.504], [1.724, 9.198, 2.71], [0.439, 0.31, 0.655], [7.231, 4.921, 1.879], [0.225, 1.742, 8.65], [0.424, 10.222, 5.283], [3.426, 1.666, 4.439], [7.817, 7.342, 5.921], [9.09, 2.407, 0.379], [8.733, 0.605, 6.89], [7.58, 2.635, 2.21], [8.705, 7.187, 8.504], [2.474, 4.497, 9.124], [0.406, 6.781, 10.014], [9.621, 9.226, 2.616], [5.698, 1.294, 10.317], [4.165, 7.776, 7.854], [0.622, 1.418, 2.964], [1.225, 8.864, 7.626], [4.975, 0.709, 6.308], [1.716, 3.695, 3.502], [5.408, 6.763, 5.301], [1.896, 6.273, 7.042], [6.234, 3.656, 9.364]], "Sc": [[0.981, 5.177, 5.722], [5.871, 4.797, 6.182], [1.771, 7.324, 8.718], [3.59, 6.998, 6.14], [1.708, 2.04, 5.151], [6.038, 3.698, 3.332]], "Si": [[0.194, 1.793, 10.271], [8.508, 3.758, 1.26], [7.358, 1.116, 2.896], [2.357, 7.989, 3.694], [4.953, 1.6, 4.902], [9.142, 6.581, 9.984], [0.753, 2.989, 2.352], [5.024, 2.615, 9.668], [3.178, 3.924, 7.726], [4.373, 7.993, 1.376], [1.633, 9.554, 6.24], [6.024, 10.162, 0.612], [0.544, 10.191, 2.232], [6.914, 6.817, 4.646], [2.741, 5.068, 3.086], [8.445, 6.44, 7.11], [4.49, 8.766, 9.041], [9.395, 0.871, 5.401], [8.204, 8.671, 2.096], [7.025, 6.539, 1.733], [9.463, 2.014, 7.432], [3.841, 0.937, 7.454], [7.675, 4.187, 8.844], [2.589, 3.944, 0.336]]}}, "run_times": ["a learned potential's quench at 7 K/ps in LAMMPS, 4 melts to a run, 4 runs (396 to 401 atoms): 3,488 to 4,050 s each on 4 vCPUs (AMD EPYC, Intel Xeon).", "a learned potential's quench of 6 small cells in LAMMPS (82 atoms): 240 s on 4 vCPUs (AMD EPYC).", "r²SCAN relaxation, 6 runs (79 to 82 atoms): 25 to 121 s each on 16 vCPUs (AMD EPYC, Intel Xeon).", "r²SCAN single point, 6 runs (79 to 82 atoms): 5 to 19 s each on 16 vCPUs (AMD EPYC, Intel Xeon).", "HSE06 single point, 6 runs (79 to 82 atoms): 16 to 45 s each on 16 vCPUs (AMD EPYC, Intel Xeon)."]}